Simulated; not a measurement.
{"series": "Core-level shifts of B in wurtzite BeO", "what_changes": "its site, its partner and the charge", "about": "These values are gathered from the members' own records, and the series may have further members that aren't given here. A pair of members is compared in the methods that have both. The methods disagree on it if two put it in opposite orders, each by more than any stated margin, and it's otherwise too close to tell if one is within that margin. Signs are counted likewise. A percentage is null where the mean size is within the margin. Agreement between methods doesn't show that they're right.", "quantities": [{"quantity": "its B 1s shift, against the line of B_Be(+1) in the same crystal, in eV", "methods_and_checks": ["Each is a ΔSCF shift in VASP, with a whole core hole, on r²SCAN's structure in a cell of 224 sites, and is positive for a higher binding energy. A small v is a vacancy. This method missed its lab check: r²SCAN's shifts of hosts' atoms were a mean 56% off those measured for the same bonds at surfaces, at interfaces and in films, mostly too large at charged defects and too small at neutral ones, and its shifts of guests were 89% off. That of Si–H in silicon had the wrong sign, and no metal's line was checked. In our test on one pair of gas molecules, the frozen core of this PAW file for B made the B 1s shift 7% larger than all-electron ΔSCF's in PySCF."], "members": [{"member": "B_Be(-1)", "note": "The B has 3 O at 1.53 to 1.56 Å and 2 Be at 1.84 to 1.85 Å.", "r²SCAN": -4.78, "HSE06": -4.74, "PBEsol": -4.49}, {"member": "B_Be(-3)", "note": "The B has 1 O at 1.38 Å and 4 Be at 1.77 to 2.06 Å.", "r²SCAN": -8.37, "HSE06": -8.23, "PBEsol": -7.86}, {"member": "B_Be–B_Be(-2), its first B", "note": "The B has 2 O at 1.40 to 1.62 Å, 1 B at 1.53 Å and 2 Be at 1.97 to 1.99 Å.", "r²SCAN": -6.93, "HSE06": -6.9, "PBEsol": -6.56}, {"member": "B_Be–B_Be(-2), its second B", "note": "The B has 2 O at 1.44 to 1.60 Å, 1 B at 1.53 Å and 1 Be at 2.09 Å.", "r²SCAN": -6.16, "HSE06": -6.11, "PBEsol": -5.84}, {"member": "B_Be–B_Be(0), its first B", "note": "The B has 3 O at 1.51 to 1.69 Å and 1 B at 1.73 Å.", "r²SCAN": -2.89, "HSE06": -2.83, "PBEsol": -2.71}, {"member": "B_Be–B_Be(0), its second B", "note": "The B has 3 O at 1.40 to 1.64 Å and 1 B at 1.73 Å.", "r²SCAN": -3.34, "HSE06": -3.29, "PBEsol": -3.16}, {"member": "B_Be–F_O(-2)", "note": "The B has 1 O at 1.46 Å and 4 Be at 1.90 to 2.02 Å.", "r²SCAN": -7.56, "HSE06": -7.34, "PBEsol": -7.05}, {"member": "B_Be–F_O(0)", "note": "The B has 3 O at 1.45 to 1.62 Å and 2 Be at 1.88 to 1.97 Å.", "r²SCAN": -4.3, "HSE06": -4.24, "PBEsol": -3.99}, {"member": "B_Be–H_i(-2)", "note": "The B has 1 H at 1.13 Å, 2 O at 1.58 to 1.59 Å and 2 Be at 1.85 to 1.92 Å.", "r²SCAN": -7.61, "HSE06": -7.58, "PBEsol": -7.22}, {"member": "B_Be–H_i(0)", "note": "The B has 1 H at 1.14 Å and 3 O at 1.51 to 1.52 Å.", "r²SCAN": -2.35, "HSE06": -2.35, "PBEsol": -2.29}, {"member": "B_Be–Li_Be(0)", "note": "The B has 4 O at 1.45 to 1.53 Å.", "r²SCAN": -0.75, "HSE06": -0.75, "PBEsol": -0.74}, {"member": "B_Be–v_Be(-1)", "note": "The B has 4 O at 1.42 to 1.55 Å.", "r²SCAN": -1.5, "HSE06": -1.5, "PBEsol": -1.49}, {"member": "B_Be–v_O(+1)", "note": "The B has 3 O at 1.53 Å.", "r²SCAN": -1.95, "HSE06": -1.87, "PBEsol": -1.7}], "agreement": {"margin": 0.1, "all methods": {"on_each_member's_sign": {"agree": 13, "disagree": 0}, "on_each_pair's_order": {"agree": 77, "disagree": 0, "too_close_to_tell": 1}}, "HSE06 against r²SCAN": {"on_each_member's_sign": {"agree": 13, "disagree": 0}, "on_each_pair's_order": {"agree": 77, "disagree": 0, "too_close_to_tell": 1}, "mean_difference": 0.0585, "mean_absolute_difference_as_percent_of_the_mean_size": 1.3, "mean_absolute_difference_in_changes_between_members_as_percent_of_their_mean_size": 2.1}, "PBEsol against r²SCAN": {"on_each_member's_sign": {"agree": 13, "disagree": 0}, "on_each_pair's_order": {"agree": 77, "disagree": 0, "too_close_to_tell": 1}, "mean_difference": 0.261, "mean_absolute_difference_as_percent_of_the_mean_size": 5.8, "mean_absolute_difference_in_changes_between_members_as_percent_of_their_mean_size": 6.4}}}]}